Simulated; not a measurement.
{"formula": "SrPt(PO4)2", "space_group": "C2/c", "property": "infrared spectrum", "method": {"name": "r²SCAN, from the harmonic vibrations at Γ and the Born charges", "program": "dft", "known_error": "In our tests of r²SCAN on 200 measured infrared and Raman lines of 41 crystals, half of the frequencies were within 1.6% and nine in ten within 7%, soft ones worst, but no intensity was compared with a measurement."}, "notes": ["By symmetry, the optical modes are 16Ag + 17Bg, seen in Raman spectra alone; and 18Au + 18Bu, seen in infrared spectra alone.", "Only a few kinds of bond are examined in naming a mode's motion, so it may also stretch others.", "The lines are at their harmonic, transverse frequencies. Stability away from Γ wasn't calculated. Intensities are areas, averaged over directions and for a mole of the formula as it's written. A relative one has the largest as 100, and is null where symmetry forbids the line. Brackets give the direction of the field that is absorbed. Only the main shares of the kinetic energy are given.", "The values leave out spin–orbit coupling.", "The remaining notes are on the crystal's structure and ground state.", "In our tests on compounds of Rh, Ir, Pd, Pt or Au with oxygen or a halogen, the gap in r²SCAN was typically 30 to 50% narrower than HSE06's, which may itself be too wide."], "structure": {"cell": {"a": 16.495, "b": 5.166, "c": 7.994, "beta": 115.53}, "sites": [["Sr", "4e", 0, 0.6855, 0.25], ["Pt", "4c", 0.25, 0.25, 0], ["P", "8f", 0.1463, 0.2407, 0.2633], ["O", "8f", 0.0545, 0.2783, 0.1058], ["O", "8f", 0.1429, 0.0224, 0.8594], ["O", "8f", 0.1594, 0.4621, 0.4072], ["O", "8f", 0.2289, 0.2368, 0.2246]], "relaxed_in": "r²SCAN", "starting_structure": "a guess, made by putting other elements into another crystal's structure, and relaxing or resizing it with learned potentials"}, "values": {"infrared_active_lines": 36, "strongest_line_cm-1": 886, "its_intensity_km_per_mol": 3281, "total_intensity_km_per_mol": 9841, "highest_polar_longitudinal_frequency_cm-1": 1195, "lines": [{"frequency_cm-1": 75, "symmetry": "Ag", "relative_intensity": null, "raman_active": true, "kinetic_energy": "Sr 76%, O 22%"}, {"frequency_cm-1": 94, "symmetry": "Bu (⊥ b)", "relative_intensity": 0, "raman_active": false, "kinetic_energy": "Sr 70%, Pt 20%"}, {"frequency_cm-1": 103, "symmetry": "Bu (⊥ b)", "relative_intensity": 0, "raman_active": false, "kinetic_energy": "Pt 59%, O 25%"}, {"frequency_cm-1": 103, "symmetry": "Au (∥ b)", "relative_intensity": 2, "raman_active": false, "kinetic_energy": "Sr 61%, Pt 22%, O 15%"}, {"frequency_cm-1": 116, "symmetry": "Au (∥ b)", "relative_intensity": 0, "raman_active": false, "kinetic_energy": "Pt 55%, O 22%, Sr 17%"}, {"frequency_cm-1": 123, "symmetry": "Bg", "relative_intensity": null, "raman_active": true, "kinetic_energy": "Sr 52%, O 39%"}, {"frequency_cm-1": 126, "symmetry": "Bg", "relative_intensity": null, "raman_active": true, "kinetic_energy": "Sr 67%, O 26%"}, {"frequency_cm-1": 146, "symmetry": "Bg", "relative_intensity": null, "raman_active": true, "kinetic_energy": "O 77%, Sr 19%", "motion": "turns PO₄ groups"}, {"frequency_cm-1": 153, "symmetry": "Bg", "relative_intensity": null, "raman_active": true, "kinetic_energy": "Sr 57%, O 37%"}, {"frequency_cm-1": 155, "symmetry": "Ag", "relative_intensity": null, "raman_active": true, "kinetic_energy": "O 88%"}, {"frequency_cm-1": 163, "symmetry": "Ag", "relative_intensity": null, "raman_active": true, "kinetic_energy": "O 87%", "motion": "turns PO₄ groups"}, {"frequency_cm-1": 165, "symmetry": "Ag", "relative_intensity": null, "raman_active": true, "kinetic_energy": "O 70%, Sr 18%"}, {"frequency_cm-1": 172, "symmetry": "Bu (⊥ b)", "relative_intensity": 4, "raman_active": false, "kinetic_energy": "Sr 67%, O 17%"}, {"frequency_cm-1": 174, "symmetry": "Au (∥ b)", "relative_intensity": 0, "raman_active": false, "kinetic_energy": "O 71%, Pt 23%"}, {"frequency_cm-1": 177, "symmetry": "Bu (⊥ b)", "relative_intensity": 2, "raman_active": false, "kinetic_energy": "O 79%", "motion": "turns PO₄ groups"}, {"frequency_cm-1": 184, "symmetry": "Au (∥ b)", "relative_intensity": 0, "raman_active": false, "kinetic_energy": "Pt 60%, O 30%"}, {"frequency_cm-1": 212, "symmetry": "Bu (⊥ b)", "relative_intensity": 4, "raman_active": false, "kinetic_energy": "O 77%", "motion": "turns PO₄ groups"}, {"frequency_cm-1": 213, "symmetry": "Au (∥ b)", "relative_intensity": 0, "raman_active": false, "kinetic_energy": "O 76%"}, {"frequency_cm-1": 223, "symmetry": "Au (∥ b)", "relative_intensity": 0, "raman_active": false, "kinetic_energy": "O 89%", "motion": "turns PO₄ groups"}, {"frequency_cm-1": 225, "symmetry": "Ag", "relative_intensity": null, "raman_active": true, "kinetic_energy": "O 74%, P 25%", "motion": "shifts PO₄ groups"}, {"frequency_cm-1": 233, "symmetry": "Bg", "relative_intensity": null, "raman_active": true, "kinetic_energy": "O 71%, P 29%", "motion": "shifts PO₄ groups"}, {"frequency_cm-1": 255, "symmetry": "Bg", "relative_intensity": null, "raman_active": true, "kinetic_energy": "O 71%, P 28%", "motion": "shifts PO₄ groups"}, {"frequency_cm-1": 262, "symmetry": "Au (∥ b)", "relative_intensity": 0, "raman_active": false, "kinetic_energy": "O 60%, P 23%, Pt 17%", "motion": "shifts PO₄ groups"}, {"frequency_cm-1": 273, "symmetry": "Ag", "relative_intensity": null, "raman_active": true, "kinetic_energy": "O 78%, P 22%"}, {"frequency_cm-1": 290, "symmetry": "Bu (⊥ b)", "relative_intensity": 0, "raman_active": false, "kinetic_energy": "O 62%, Pt 28%"}, {"frequency_cm-1": 303, "symmetry": "Au (∥ b)", "relative_intensity": 9, "raman_active": false, "kinetic_energy": "O 63%, Pt 30%"}, {"frequency_cm-1": 310, "symmetry": "Bu (⊥ b)", "relative_intensity": 4, "raman_active": false, "kinetic_energy": "O 49%, Pt 35%, P 16%"}, {"frequency_cm-1": 315, "symmetry": "Bg", "relative_intensity": null, "raman_active": true, "kinetic_energy": "O 94%", "motion": "turns PO₄ groups"}, {"frequency_cm-1": 347, "symmetry": "Bu (⊥ b)", "relative_intensity": 0, "raman_active": false, "kinetic_energy": "O 84%", "motion": "turns PO₄ groups"}, {"frequency_cm-1": 352, "symmetry": "Bg", "relative_intensity": null, "raman_active": true, "kinetic_energy": "O 88%"}, {"frequency_cm-1": 371, "symmetry": "Au (∥ b)", "relative_intensity": 0, "raman_active": false, "kinetic_energy": "O 77%"}, {"frequency_cm-1": 377, "symmetry": "Ag", "relative_intensity": null, "raman_active": true, "kinetic_energy": "O 86%"}, {"frequency_cm-1": 408, "symmetry": "Ag", "relative_intensity": null, "raman_active": true, "kinetic_energy": "O 90%", "motion": "bends PO₄ groups"}, {"frequency_cm-1": 408, "symmetry": "Bu (⊥ b)", "relative_intensity": 0, "raman_active": false, "kinetic_energy": "O 79%", "motion": "bends PO₄ groups"}, {"frequency_cm-1": 419, "symmetry": "Bg", "relative_intensity": null, "raman_active": true, "kinetic_energy": "O 86%", "motion": "bends PO₄ groups"}, {"frequency_cm-1": 440, "symmetry": "Au (∥ b)", "relative_intensity": 2, "raman_active": false, "kinetic_energy": "O 85%", "motion": "bends PO₄ groups"}, {"frequency_cm-1": 450, "symmetry": "Bu (⊥ b)", "relative_intensity": 2, "raman_active": false, "kinetic_energy": "O 68%, P 18%"}, {"frequency_cm-1": 470, "symmetry": "Ag", "relative_intensity": null, "raman_active": true, "kinetic_energy": "O 89%", "motion": "bends PO₄ groups"}, {"frequency_cm-1": 495, "symmetry": "Bg", "relative_intensity": null, "raman_active": true, "kinetic_energy": "O 93%", "motion": "bends PO₄ groups"}, {"frequency_cm-1": 499, "symmetry": "Au (∥ b)", "relative_intensity": 8, "raman_active": false, "kinetic_energy": "O 73%, P 24%", "motion": "bends PO₄ groups"}, {"frequency_cm-1": 505, "symmetry": "Bu (⊥ b)", "relative_intensity": 0, "raman_active": false, "kinetic_energy": "O 84%, P 15%", "motion": "bends PO₄ groups"}, {"frequency_cm-1": 530, "symmetry": "Ag", "relative_intensity": null, "raman_active": true, "kinetic_energy": "O 75%, P 25%", "motion": "bends PO₄ groups"}, {"frequency_cm-1": 538, "symmetry": "Bg", "relative_intensity": null, "raman_active": true, "kinetic_energy": "O 75%, P 25%", "motion": "bends PO₄ groups"}, {"frequency_cm-1": 545, "symmetry": "Bu (⊥ b)", "relative_intensity": 6, "raman_active": false, "kinetic_energy": "O 80%, P 17%", "motion": "bends PO₄ groups"}, {"frequency_cm-1": 559, "symmetry": "Au (∥ b)", "relative_intensity": 0, "raman_active": false, "kinetic_energy": "O 79%", "motion": "bends PO₄ groups"}, {"frequency_cm-1": 564, "symmetry": "Ag", "relative_intensity": null, "raman_active": true, "kinetic_energy": "O 70%, P 30%", "motion": "bends PO₄ groups"}, {"frequency_cm-1": 567, "symmetry": "Bg", "relative_intensity": null, "raman_active": true, "kinetic_energy": "O 76%, P 24%", "motion": "bends PO₄ groups"}, {"frequency_cm-1": 584, "symmetry": "Au (∥ b)", "relative_intensity": 1, "raman_active": false, "kinetic_energy": "O 73%, P 23%", "motion": "bends PO₄ groups"}, {"frequency_cm-1": 586, "symmetry": "Bu (⊥ b)", "relative_intensity": 1, "raman_active": false, "kinetic_energy": "O 72%, P 23%", "motion": "bends PO₄ groups"}, {"frequency_cm-1": 648, "symmetry": "Bg", "relative_intensity": null, "raman_active": true, "kinetic_energy": "O 74%, P 26%", "motion": "bends PO₄ groups"}, {"frequency_cm-1": 660, "symmetry": "Ag", "relative_intensity": null, "raman_active": true, "kinetic_energy": "O 78%, P 22%", "motion": "bends PO₄ groups"}, {"frequency_cm-1": 677, "symmetry": "Bu (⊥ b)", "relative_intensity": 9, "raman_active": false, "kinetic_energy": "O 74%, P 22%", "motion": "bends PO₄ groups"}, {"frequency_cm-1": 705, "symmetry": "Au (∥ b)", "relative_intensity": 0, "raman_active": false, "kinetic_energy": "O 74%, P 20%", "motion": "bends PO₄ groups"}, {"frequency_cm-1": 886, "symmetry": "Au (∥ b)", "relative_intensity": 100, "raman_active": false, "kinetic_energy": "O 66%, P 33%", "motion": "stretches P–O antisymmetrically"}, {"frequency_cm-1": 891, "symmetry": "Bu (⊥ b)", "relative_intensity": 0, "raman_active": false, "kinetic_energy": "O 65%, P 35%", "motion": "stretches P–O antisymmetrically"}, {"frequency_cm-1": 924, "symmetry": "Bu (⊥ b)", "relative_intensity": 37, "raman_active": false, "kinetic_energy": "O 82%, P 18%", "motion": "stretches P–O"}, {"frequency_cm-1": 938, "symmetry": "Au (∥ b)", "relative_intensity": 0, "raman_active": false, "kinetic_energy": "O 82%, P 18%", "motion": "stretches P–O"}, {"frequency_cm-1": 952, "symmetry": "Ag", "relative_intensity": null, "raman_active": true, "kinetic_energy": "O 85%, P 15%", "motion": "stretches P–O"}, {"frequency_cm-1": 956, "symmetry": "Bg", "relative_intensity": null, "raman_active": true, "kinetic_energy": "O 79%, P 20%", "motion": "stretches P–O"}, {"frequency_cm-1": 974, "symmetry": "Bg", "relative_intensity": null, "raman_active": true, "kinetic_energy": "O 84%, P 16%", "motion": "stretches P–O"}, {"frequency_cm-1": 975, "symmetry": "Ag", "relative_intensity": null, "raman_active": true, "kinetic_energy": "O 75%, P 25%", "motion": "stretches P–O antisymmetrically"}, {"frequency_cm-1": 1022, "symmetry": "Bu (⊥ b)", "relative_intensity": 55, "raman_active": false, "kinetic_energy": "O 83%, P 16%", "motion": "stretches P–O"}, {"frequency_cm-1": 1025, "symmetry": "Au (∥ b)", "relative_intensity": 0, "raman_active": false, "kinetic_energy": "O 79%, P 20%", "motion": "stretches P–O"}, {"frequency_cm-1": 1075, "symmetry": "Ag", "relative_intensity": null, "raman_active": true, "kinetic_energy": "O 75%, P 25%", "motion": "stretches P–O antisymmetrically"}, {"frequency_cm-1": 1116, "symmetry": "Bg", "relative_intensity": null, "raman_active": true, "kinetic_energy": "O 67%, P 33%", "motion": "stretches P–O antisymmetrically"}, {"frequency_cm-1": 1119, "symmetry": "Bu (⊥ b)", "relative_intensity": 47, "raman_active": false, "kinetic_energy": "O 59%, P 41%", "motion": "stretches P–O antisymmetrically"}, {"frequency_cm-1": 1130, "symmetry": "Au (∥ b)", "relative_intensity": 0, "raman_active": false, "kinetic_energy": "O 57%, P 43%", "motion": "stretches P–O antisymmetrically"}, {"frequency_cm-1": 1183, "symmetry": "Bg", "relative_intensity": null, "raman_active": true, "kinetic_energy": "O 62%, P 38%", "motion": "stretches P–O antisymmetrically"}, {"frequency_cm-1": 1210, "symmetry": "Ag", "relative_intensity": null, "raman_active": true, "kinetic_energy": "O 58%, P 42%", "motion": "stretches P–O antisymmetrically"}]}, "ground_state": {"method": "r²SCAN", "program": "dft", "energy_above_hull_meV_per_atom": 0, "magnetic_order": "none"}, "notes_on_the_results": {"notes": ["The Born charges, as means over directions and each element's atoms, are 2.68 for Sr, 3.18 for Pt, 4.03 for P and −1.74 for O. A line's dipole needn't follow from the mean Born charges, since their principal values run from 2.18 to 3.50 for Sr, from 2.48 to 3.63 for Pt, from 3.01 to 4.94 for P and from −3.41 to −0.62 for O."]}, "run_times": {"this_property": ["r²SCAN DFPT Γ-point phonons, permittivity and Born charges with their ground state (24 atoms, 48 k-points, further k-points of its own for the field's response): 67 s on 16 vCPUs (AMD EPYC)."]}}